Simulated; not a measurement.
{"reaction": "GaF3 + HI → GaF2I + HF", "what": "Protolysis in the gas: the I of HI takes the place of F on Ga, and that leaves with its H.", "about": "One reaction of two uncharged molecules in the gas. The first is a precursor for atomic layer or chemical vapour deposition, a fragment of one or the product of its earlier exchanges, and the other a co-reactant, etchant, by-product or radical that it may meet. Such reactions run where doses overlap, and are only analogues of those on a surface. The reaction was listed by rule, so the same pair may react faster in another way, and its molecules may never have been made. Each is taken as a monomer, though some, such as BH3 and many of Al's, dimerise. Formulas show which atoms are joined, and no multiple bonds.", "method": {"program": "PySCF 2.15.1, in Gaussian basis sets with density fitting. Elements beyond Kr have scalar-relativistic core potentials, and lighter ones no relativity.", "search": "The learned potential OrbMol-v2 searched each molecule's shapes, conformers and spins. It sought the path from random guesses with the bonds half made, and by drawing the free molecules together, and followed each saddle down on both sides. Isomers of one complex are taken to interconvert freely.", "structures": "The lowest few forms of each molecule and the lowest path's saddles were relaxed in ωB97X-D3(BJ), in def2-TZVP with def2-SVP on C and H. So were that path's intermediates, and the reactants' complex and the deepest one where the potential binds them by over 34 kJ/mol, in one whole spin. That functional also gave the harmonic vibrations (by finite differences), the dipoles, the Mayer bond orders and the Hirshfeld charges, whose free atoms are spherical, spin-restricted Hartree–Fock ones.", "energies": "Single points on those structures in def2-TZVPD, with no counterpoise correction. ωB97M-V is the main method, and each molecule has the spin that is lowest in it. Open shells are unrestricted, and so is a singlet saddle, pair's complex or molecule with a partly filled d shell, where ωB97X-D3(BJ) finds that lower. Those states were tested for stability only in that functional, from which the others start. The d⁰ molecules of Cr, Ru and Os were tested too, unless a doubt says otherwise, but are taken as open shells only where all four functionals prefer that by 8 kJ/mol or more, since exact exchange favours it. Other singlet molecules are restricted and untested. r²SCAN has no exact exchange, and usually puts barriers too low. Spin–orbit coupling is left out, but for the levels of free O, OH and halogen atoms, which are from separate first-order PBE0 runs in our DFT code.", "CCSD(T)": "On restricted Hartree–Fock orbitals with a frozen core, in def2-TZVPP, plus MP2's change on going to def2-QZVPP. It isn't extrapolated to a complete basis. Transition metals' outer s and p shells, and the d shells of Ga to Br and In to I, are correlated in these valence bases with no counterpoise correction, which overbinds their saddles and complexes (by up to 26 kJ/mol, or 39%, in a few tests in MP2).", "thermal_terms": "Ideal gases at 1 bar, of rigid rotors with unscaled harmonic vibrations, each in one conformer. The entropy of modes under about 100 cm⁻¹ is damped by Grimme's formula. All the methods share these terms.", "rates": "Transition-state theory from the free reactants over each saddle, with Eckart's tunnelling. That is in series with their meeting, as hard spheres 5 Å across, and with the products' parting, by detailed balance with such a meeting (or for a single product, with its falling apart at kT/h). They're forward rates, in the limit of high pressure, with any complex in a steady state. An error of 10 kJ/mol changes one eightfold at 300 °C. The shared entropies' error can be tenfold too, and isn't in the spread."}, "known_errors": ["Against measurements on small molecules, ωB97M-V missed three of our five marks. Its reaction enthalpies are off by 7 kJ/mol on average (8%) in 27 cases with no transition metal, which passed, and by 20 (24%) in 14 with one, which missed. Its 16 rates of abstraction are off threefold on average, which passed. Its 12 other rates are off twentyfold, and their changes between like cases by 106%, which missed. The worst are its only two of transition metals: Ti(NMe2)4 with NH3 is ten million times too slow, for no known reason, and Fe(CO)4 with H2, which changes spin, 20,000 times too fast. Its 20 activation energies are off by 7 kJ/mol (42%), which missed. In that order CCSD(T), which lacks that Ti case, is off by 6%, 16%, elevenfold, eightfold and 21%. Four more cases have no calculated rate. Nearly all the rates are of silanes and germanes, and none is of Mo, W, Ru, Rh or Ir, nor of an exchange between centres, a silylation, an addition to an oxo or a transfer of O.", "In 47 random cases with a rate, most of them small, a separate search from other random starts gave one over ten times higher in 1 (2%), by 300,000 times, and over ten times lower in 2.", "DFT refines only the potential's lowest saddle for a stage, unless that fails. "], "molecules": {"GaF3": {"spin": "singlet", "reacting_bonds": ["Ga–F 1.73 Å, order 1.06"], "charges_e": ["Ga +0.83"], "dipole_D": 0.02, "symmetry_number": 6}, "HI": {"spin": "singlet", "reacting_bonds": ["H–I 1.61 Å, order 0.99"], "dipole_D": 0.51, "symmetry_number": 1}, "GaF2I": {"spin": "singlet", "reacting_bonds": ["Ga–I 2.41 Å, order 1.22"], "charges_e": ["Ga +0.63"], "dipole_D": 2.1, "symmetry_number": 2}, "HF": {"spin": "singlet", "reacting_bonds": ["H–F 0.93 Å, order 0.97"], "dipole_D": 1.9, "symmetry_number": 1}}, "reaction_enthalpy_at_298_K_kJ_mol": {"ωB97M-V": -48.2, "PW6B95-D3(BJ)": -52.2, "PBE0-D3(BJ)": -56.0, "r²SCAN-D4": -47.7, "CCSD(T)": -50.3, "range": "8.3 kJ/mol, 16% of their mean size", "signs": "agree"}, "of_which_zero_point_kJ_mol": 6.6, "reaction_entropy_at_298_K_J_mol_K": 6.1, "ωB97M-V_reaction_free_energy_at_1_bar_kJ_mol": {"100 °C": -50.4, "200 °C": -51.0, "300 °C": -51.5, "400 °C": -52.0}, "paths": [{"whole_spin": "singlet", "tries": 64, "path": "The lowest found. A lower one may exist.", "stages": [{"no_barrier": "On the potential the free reactants can fall together into the products' complex with no barrier. ωB97X-D3(BJ) single points at 20 places on that approach, from +0 to -113 kJ/mol over those molecules in their lowest spins, show none over 4 kJ/mol, though one between two of them wouldn't show, and that functional and basis tend to bind more than ωB97M-V does."}], "lowest_complexes_found": [{"what": "the products' complex", "enthalpy_over_the_free_reactants_at_298_K_kJ_mol": {"ωB97M-V": -96.4, "PW6B95-D3(BJ)": -96.0, "PBE0-D3(BJ)": -100.2, "r²SCAN-D4": -100.3, "range": "4.3 kJ/mol, 4% of their mean size", "signs": "agree"}, "entropy_at_298_K_J_mol_K": -114.2, "parting": ["Ga–F 2.17 Å, order 0.28", "H–I 4.07 Å, order 0.00"], "forming": ["Ga–I 2.42 Å, order 1.19", "H–F 0.95 Å, order 0.87"], "charge_on_the_first_reactants_atoms_e": -0.15}, {"what": "the reactants' complex", "enthalpy_over_the_free_reactants_at_298_K_kJ_mol": {"ωB97M-V": -43.8, "PW6B95-D3(BJ)": -44.4, "PBE0-D3(BJ)": -46.8, "r²SCAN-D4": -50.7, "range": "6.9 kJ/mol, 15% of their mean size", "signs": "agree"}, "entropy_at_298_K_J_mol_K": -98.4, "parting": ["Ga–F 1.75 Å, order 0.98", "H–I 1.61 Å, order 0.96"], "forming": ["Ga–I 2.76 Å, order 0.38", "H–F 2.87 Å, order 0.00"], "charge_on_the_first_reactants_atoms_e": -0.34}]}], "rates": {"no_saddle": "The methods enter only by the reaction's free energy, so their agreement says nothing of the rate's error.", "°C": [100, 200, 300, 400], "log10_rate_constant_cm3_per_molecule_and_s": {"hard spheres": [-9.6, -9.5, -9.5, -9.4]}, "ωB97M-V_log10_chance_per_collision": [0.0, 0.0, 0.0, 0.0], "ωB97M-V_limited_at_300_°C_by": "the reactants' meeting, so this is only a ceiling, and the need to line up can make the real rate far lower"}, "run_times": ["search over shapes, conformers and spins, with the learned potential OrbMol-v2, 4 runs (2 to 4 atoms): 7 to 18 s each on 4 vCPUs (AMD EPYC, Intel Xeon).", "ωB97X-D3(BJ) relaxations and vibrations, and single points in four functionals, in PySCF, 3 runs (2 to 4 atoms): 10 to 86 s each on 4 vCPUs (AMD EPYC, Intel Xeon).", "ωB97X-D3(BJ) relaxations and vibrations, and single points in four functionals, in PySCF (4 atoms): 75 s on 8 vCPUs (AMD EPYC).", "search for a reaction's path, with the learned potential OrbMol-v2 (6 atoms): 96 s on 16 vCPUs (AMD EPYC).", "ωB97X-D3(BJ) single points along a path, in PySCF (6 atoms): 112 s on 8 vCPUs (AMD EPYC).", "ωB97X-D3(BJ) relaxation of a complex, its vibrations, and single points in four functionals, in PySCF, 2 runs (6 atoms): 149 to 242 s each on 8 vCPUs (AMD EPYC, Intel Xeon).", "CCSD(T) in a triple-zeta basis, and MP2 in that and a quadruple-zeta one, in PySCF, 3 runs (2 to 4 atoms): 4 to 91 s each on 4 vCPUs (AMD EPYC, Intel Xeon).", "CCSD(T) in a triple-zeta basis, and MP2 in that and a quadruple-zeta one, in PySCF (4 atoms): 89 s on 8 vCPUs (AMD EPYC)."]}